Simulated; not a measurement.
{"formula": "RbPa2SbS8", "space_group": "Cm", "property": "effective masses", "method": {"name": "r²SCAN+rVV10 without spin–orbit coupling or phonons, as the bare bands' conductivity masses, averaged over each edge's carriers at 300 K", "program": "The DFT code and BoltzTraP2 26.3.1"}, "notes": ["A carrier's mass is the harmonic mean over directions.", "The distance to the next band is the least at one k-point, among the states within 0.1 eV of the edge.", "Values are capped at 50 mₑ. A heavier mass is only rough, and the interpolation's noise can make it far too light.", "In reality an actinide's 5f bands are much changed by spin–orbit coupling and by correlation, which are left out, so the figures for any edge that is made of them are only a rough guide.", "Coordinates of k are in the reciprocal axes of the conventional cell.", "The remaining notes are on the crystal's structure and ground state.", "Few compounds of Pa have been made, so a missing competing phase is likelier than usual.", "Without spin–orbit coupling, a narrow gap in r²SCAN+rVV10 of a compound of Sb, Te, Hg or Tl can be too wide as well as too narrow.", "With spin–orbit coupling a gap in r²SCAN+rVV10 is usually too narrow, so it needn't be nearer the real one than the gap without."], "caution": "Some of these results are doubtful; see the notes after them.", "values": {"electron_mass_mₑ": 15, "electron_masses_by_direction_mₑ": {"along b": 9.4, "along a": 12, "normal to the ab plane": "over 50"}, "electron_density_of_states_mass_mₑ": 18, "effective_density_of_conduction_states_at_300_K_per_cm3": 2e+21, "conduction_bottom_at": "near k = (0.26, 0.78, −0.37)", "distance_to_the_next_conduction_band_eV": 0.01, "hole_mass_mₑ": 0.7, "hole_masses_by_direction_mₑ": {"along b": 0.23, "at 2° from a": "over 50", "at 2° from the normal to the ab plane": "over 50"}, "hole_density_of_states_mass_mₑ": 8.3, "effective_density_of_valence_states_at_300_K_per_cm3": 6e+20, "valence_top_at": "near k = (0, 0.5, 0)", "distance_to_the_next_valence_band_eV": 0.6}, "structure": {"cell": {"a": 7.801, "b": 10.847, "c": 7.452, "beta": 105.94}, "sites": [["Rb", "2a", 0, 0, 0], ["Pa", "4b", 0.1162, 0.2501, 0.5016], ["Sb", "2a", 0.4534, 0, 0.8379], ["S", "2a", 0.1516, 0, 0.6306], ["S", "2a", 0.649, 0, 0.6344], ["S", "4b", 0.316, 0.149, 0.3024], ["S", "4b", 0.3155, 0.3988, 0.3208], ["S", "4b", 0.436, 0.2424, 0.7682]], "relaxed_in": "r²SCAN+rVV10", "starting_structure": "a guess, made by putting other elements into another crystal's structure, and relaxing or resizing it with learned potentials"}, "ground_state": {"method": "r²SCAN+rVV10", "program": "dft", "energy_above_hull_meV_per_atom": 2, "magnetic_order": "none"}, "notes_on_the_results": {"notes": ["Electrons, whose edge lies at a point near k = (0.26, 0.78, −0.37): 9.44 mₑ along b, 12.0 along a and 71 normal to the ab plane, with a harmonic mean of 14.7. Their density-of-states mass, with all bands and valleys, is 18.3 mₑ. At the edge's own wavevector, the next band lies 0.11 eV higher. Among the states within 0.1 eV of the edge, that vertical distance falls to about 0.01 eV.", "Holes, whose edge lies at a point near k = (0, 0.5, 0): 0.23 mₑ along b, 140 at 2° from a and 440 at 2° from the normal to the ab plane, with a harmonic mean of 0.70. Their density-of-states mass, with all bands and valleys, is 8.28 mₑ. At the edge's own wavevector, the next band lies 0.83 eV lower. Among the states within 0.1 eV of the edge, that vertical distance falls to about 0.60 eV.", "HSE06 puts the conduction bottom near k = (0.25, 0.75, −0.25), so the electrons' masses may differ from these."], "on_the_method": {"known_error": "We have no test on bands as narrow as its electrons', whose masses depend strongly on the functional, and whose real carriers often hop as small polarons."}}, "run_times": {"this_property": ["r²SCAN+rVV10 single point with band energies, 6 runs (12 atoms, 36 k-points): from 9 s (bands at 265 k-points) to 43 s (bands at 320 k-points) on 16 vCPUs, summing to 2.7 min.", "r²SCAN+rVV10 single point with band energies (12 atoms, 36 k-points, bands at 2 k-points): 17 s on 4 vCPUs (Intel Xeon).", "BoltzTraP2, band interpolation and Boltzmann transport (12 atoms, 10 bands, 764 irreducible k-points): 40 s on 4 vCPUs (AMD EPYC).", "Together these used 47 vCPU-minutes."]}}